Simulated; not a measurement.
{"formula": "Li3La3InSi2", "space_group": "P-62m", "property": "plasma frequency and Fermi velocity", "method": {"name": "r²SCAN", "program": "The DFT code and BoltzTraP2 26.3.1", "known_error": "In our tests on 28 metals, its plasma frequencies missed the measured ones by 13% in the median and were mostly too high, most of all in the magnets Fe and FeSn, at 1.7 and 2.6 times the measured."}, "notes": ["BoltzTraP2 interpolated the bands from 96 irreducible k-points. The sums over the Fermi surface are at 300 K, without spin–orbit coupling. The plasma frequency is Drude's, unscreened. All electrons are taken to have one mean free path λ, which isn't calculated. Correlations that make electrons heavier are left out."], "structure": {"cell": {"a": 7.707, "c": 4.379}, "sites": [["Li", "3f", 0.2533, 0, 0], ["La", "3g", 0.5668, 0, 0.5], ["In", "1b", 0, 0, 0.5], ["Si", "2c", "1/3", "2/3", 0]], "relaxed_in": "r²SCAN", "starting_structure": "a guess, made by putting other elements into another crystal's structure, and relaxing or resizing it with learned potentials"}, "values": {"plasma_frequency_eV": 2.09, "rms_fermi_velocity_1e5_m_per_s": 3.75, "resistivity_times_mean_free_path_1e-16_ohm_m2": 49.0, "lowest_plasma_frequency_eV": 1.32, "highest_plasma_frequency_eV": 3.11, "resistivity_times_mean_free_path_along_best_axis_1e-16_ohm_m2": 27.1, "resistivity_times_mean_free_path_along_worst_axis_1e-16_ohm_m2": 82.6}, "ground_state": {"method": "r²SCAN", "program": "dft", "energy_above_hull_meV_per_atom": 0, "magnetic_order": "none"}, "notes_on_the_results": {"notes": ["The plasma frequency is 1.32 eV in the ab plane and 3.11 along c, with a root mean square of 2.09. On their own k-mesh, these sums have 0.30 states per eV and atom at the Fermi level.", "The resistivity times λ is 82.6 × 10⁻¹⁶ Ω m² in the ab plane and 27.1 along c, with a harmonic mean of 49.0."]}, "run_times": {"this_property": ["r²SCAN single point with band energies (9 atoms, 225 k-points, bands at 42 k-points): 12 s on 4 vCPUs (AMD EPYC).", "r²SCAN single point with band energies, 2 runs (9 atoms, 225 k-points): 21 s (bands at 96 k-points) and 29 s (bands at 320 k-points) on 16 vCPUs (Intel Xeon).", "BoltzTraP2, band interpolation and Boltzmann transport, 2 runs (9 atoms, 4 bands): 2 s (42 irreducible k-points) and 2 s (96 irreducible k-points) on 4 vCPUs (AMD EPYC).", "Together these used 14 vCPU-minutes."]}}